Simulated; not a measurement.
{"formula": "Y5NiIn2", "space_group": "Pbam", "property": "orbital make-up of the electronic states", "method": {"name": "r²SCAN, with Löwdin's projections of the states", "program": "our DFT code", "known_error": "In our tests on 61 crystals, our DFT code and VASP agreed within 0.05 eV on a centre and 1 point on a share nine times in ten, but another choice of orbitals often changes a share by 10 to 60% of itself, and typically moves a centre by 0.1 eV, or by 0.3 for an early metal's d and 0.7 for a metal's p."}, "notes": ["Our DFT code projects the states on free atoms' orbitals, made orthogonal by Löwdin's method, and our own script averages over energy, so counts and shares are approximate.", "A shell's centre is the mean energy of the middle 80% of its filled states, over all its element's atoms, and its marks are the means around their 10% and 90% points. Its count includes its share of the bonds, so a formally empty shell has one too.", "Energies are from the Fermi level, and states are counted down to −12 eV, or −17 for Y 4d, In 5s and In 5p. A shell may have gaps between its marks, so its centre is a mean and needn't be a level. Weight in a distant band can pull a mark far out, and the centre too.", "Densities of states are of both spins, and are converged to about 5%, except beside narrow peaks and in dips. Those at the Fermi level are averaged over about 0.1 eV, so beside a steep edge they take in its tail.", "The rest of the states lies in shells that aren't named, such as most elements' outer s, or in no orbital, as between the atoms. Most metals' empty p shells aren't projected on, so their neighbours' counts and shares take in part of that weight.", "The d shell of Y is wide enough to take in part of the neighbours' states, so its weight in the filled states and at the Fermi level can be too high.", "These states are calculated without spin–orbit coupling, which would split In 5p."], "caution": "The crystal's structure or ground state is in some doubt; see the notes after the results.", "values": {"filled_shells": {"Y 4d": {"electrons_per_atom": 2.0, "centre_eV": -1.48, "lower_mark_eV": -4.0, "upper_mark_eV": -0.2}, "Ni 3d": {"electrons_per_atom": 8.8, "centre_eV": -2.01, "lower_mark_eV": -2.3, "upper_mark_eV": -1.5}, "In 5s": {"electrons_per_atom": 1.2, "centre_eV": -5.65, "lower_mark_eV": -6.5, "upper_mark_eV": -3.6}, "In 5p": {"electrons_per_atom": 2.6, "centre_eV": -1.53, "lower_mark_eV": -3.3, "upper_mark_eV": -0.4}}, "states_at_the_fermi_level_per_eV_per_atom": 0.75, "mean_states_per_eV_per_atom_in_ranges_from_the_fermi_level": {"−1.5 to 0 eV": 0.84, "−0.3 to 0 eV": 0.78, "0 to 0.3 eV": 0.75, "0 to 1.5 eV": 0.97}, "shares_at_the_fermi_level_percent": {"Y 4d": 66, "In 5p": 17, "Ni 3d": 7, "In 5s": 1, "the rest": 10}, "states_at_the_fermi_level_per_eV_per_atom_of_its_element": {"Y 4d": 0.79, "Ni 3d": 0.42, "In 5s": 0.017, "In 5p": 0.5}}, "structure": {"cell": {"a": 7.191, "b": 12.411, "c": 4.805}, "sites": [["Y", "2a", 0, 0, 0], ["Y", "4g", 0.1177, 0.2937, 0], ["Y", "4h", 0.1811, 0.579, 0.5], ["Ni", "2c", 0, 0.5, 0], ["In", "4h", 0.1048, 0.8373, 0.5]], "relaxed_in": "r²SCAN", "starting_structure": "a guess, made by putting other elements into a known structure and scaling its cell"}, "ground_state": {"method": "r²SCAN", "program": "our DFT code", "energy_above_hull_meV_per_atom": 52, "magnetic_order": "ferrimagnetic", "kind_of_order_is_decided_in_this_method": false}, "notes_on_the_results": {"notes": ["Within 1.5 eV of the Fermi level the density of states, per eV and atom and averaged over about 0.1 eV, is highest (1.23) at +0.85 eV. Within 1.5 eV of the Fermi level it is lowest (0.60) at −1.45 eV.", "The remaining notes are on the crystal's structure and ground state.", "The magnetic order is undecided, since the lowest states are too close to rank with confidence. DFT often gives a metal weak moments that the real one lacks, so this one's may not be real."]}, "run_times": {"this_property": ["Our DFT code, r²SCAN single point with density of states (16 atoms, 120 k-points, 756-point k-mesh for the density of states, spin-polarised): 3.0 min on 16 vCPUs (Intel Xeon)."]}}